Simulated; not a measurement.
{"title": "Ordered monolayers of R–SiMe₂(NMe₂) (R = 1H,1H,2H,2H-perfluorodecyl) on α-quartz SiO₂(0001) with 9.7 geminal silanols per nm²", "method": "Plane-wave PAW DFT in VASP 6.6.1, at 0 K with no vibrations. rev-vdW-DF2 relaxed the structures, and r²SCAN+rVV10, optB88-vdW and BEEF-vdW are single points on those. The three vdW-DFs use VASP's recommended PAW datasets at 500 eV, and r²SCAN+rVV10 harder ones at 600 eV. The single points have real-space projectors, a dipole correction and on a metal a finer mesh of k-points than the relaxations. Smearing is Gaussian, of 0.15 eV on a metal and otherwise 0.03, and energies are extrapolated to none. At each density, rigid molecules with extended chains were packed from random starts, the learned potential PET-MAD-S with D3 relaxed and varied the best of those, and DFT relaxed the lowest few. The free molecule is the lowest of up to four conformers, with its chain extended.", "known_errors": "This kind of calculation missed our marks against measured monolayers, each of which was compared at its measured density, or else at the one with the lowest energy per molecule. For 33 layers the change of work function was off by 0.5 to 0.6 eV (69 to 87%, by the functional), mostly too negative, which is about as poor as guessing one value. Only 8 of those were measured from a clean face, and there rev-vdW-DF2 was off by 0.4 eV (56%). The tilts of 22 were off by 23° (109%), mostly too large. The thicknesses of 13 were off by 18%, and the densities of 18 by 19%, both mostly too small. The energies are unchecked. A second, harder search of 55 random layers found a packing over 0.1 eV lower for 3 of them, by up to 0.3 eV (16%). It moved their changes of work function, which depend strongly on the packing, by about 0.14 eV (12%) on average, and by up to 1.6 eV. Finer k-points moved 16 layers' energies by at most 0.02 eV (0.3% on average). The layer is a perfect crystal with at most three molecules in its cell, on a flat face. So small a cell can space the heads unevenly, which overstates a layer's crowding. A real layer has disordered chains, domains and pinholes, and may rebuild the face, as thiolates do on Cu, Ag and Au by binding adatoms. The search started from the stated form of the head, with acidic protons free to move, so another form may be lower. No barrier to forming the layer, or to its falling apart, was calculated. The energies leave out the entropy that a gas loses on binding, and any solvent, so they don't by themselves say which density forms. ", "face": {"name": "α-quartz SiO₂(0001) with 9.7 geminal silanols per nm²", "made": "The slab was cut from the bulk crystal, with five planes of Si. Its lowest layers are held at the bulk's places, and their cut bonds are capped with OH. Its top was annealed with the learned potential PET-MAD-S 1.6, and r²SCAN+rVV10 then chose among several forms. It keeps the lattice constants of r²SCAN+rVV10, and was relaxed again in each layer's own cell."}, "molecule": {"formula": "C₁₄H₁₆F₁₇NSi", "smiles": "CN(C)[Si](C)(C)CCC(F)(F)C(F)(F)C(F)(F)C(F)(F)C(F)(F)C(F)(F)C(F)(F)C(F)(F)F", "R": "1H,1H,2H,2H-perfluorodecyl"}, "equation": "O–H* + R–SiMe₂(NMe₂) → O–SiMe₂R* + HNMe₂", "notation": "* marks what is on the face, and a negative energy is downhill from the clean face and the gas. A tilt is from the face's normal, and the thickness runs from the clean face's highest atom to each molecule's highest, both other than H, and is averaged over the cell's molecules. The change of work function is that of the vacuum level over the face, against that under the slab. It leaves out band bending.", "layers": [{"molecules_per_nm²": 3.25, "area_per_molecule_Å²": 30.8, "molecules_in_the_cell": 2, "k_points": "2×2", "energy_per_area_in_rev-vdW-DF2_eV_per_nm²": -0.4, "thickness_Å": 15.8, "gauche_bonds_within_the_cell's_tails": 0, "each_molecule's_bonds_to_the_face_Å": ["Si–O 1.69", "Si–O 1.69"], "packings_relaxed_with_the_potential": 80, "DFT's_other_packings_above_it_eV_per_molecule": [0.05, 0.1]}, {"molecules_per_nm²": 2.44, "area_per_molecule_Å²": 41.0, "molecules_in_the_cell": 2, "k_points": "2×2", "energy_per_area_in_rev-vdW-DF2_eV_per_nm²": -2.5, "thickness_Å": 11.7, "gauche_bonds_within_the_cell's_tails": 0, "each_molecule's_bonds_to_the_face_Å": ["Si–O 1.70", "Si–O 1.70"], "packings_relaxed_with_the_potential": 80, "DFT's_other_packings_above_it_eV_per_molecule": [0.03, 0.27]}, {"molecules_per_nm²": 1.95, "area_per_molecule_Å²": 51.3, "molecules_in_the_cell": 2, "k_points": "2×2", "energy_per_area_in_rev-vdW-DF2_eV_per_nm²": -2.2, "thickness_Å": 10.5, "gauche_bonds_within_the_cell's_tails": 0, "each_molecule's_bonds_to_the_face_Å": ["Si–O 1.70", "Si–O 1.70"], "packings_relaxed_with_the_potential": 80, "DFT's_other_packings_above_it_eV_per_molecule": [0.03, 0.06]}], "between_the_densities": {"molecules_per_nm²_with_the_lowest_energy_per_molecule": {"rev-vdW-DF2": 1.95, "r²SCAN+rVV10": 1.95, "optB88-vdW": 1.95, "BEEF-vdW": 1.95}, "one_density_is_within_0.05_eV_of_the_lowest_in_every_method": true, "energy_of_each_added_molecule_eV": {"from 1.95 to 2.44 per nm²": {"rev-vdW-DF2": -0.7, "r²SCAN+rVV10": -1.0, "optB88-vdW": -1.5, "BEEF-vdW": -0.8}}, "note": "An added molecule's energy is a small difference between two layers, which magnifies their errors several times."}, "structure_of_one_layer": {"molecules_per_nm²": 2.44, "cell_Å": [[1.84, -9.56, 0.0], [8.279, 1.593, 0.0], [0.0, 0.0, 48.0]], "atoms_Å": ["Si 5.03 -3.81 2.10 held", "O 6.00 -2.67 2.70 held", "O 4.65 -4.84 3.29 held", "Si 3.38 -5.63 3.89 held", "O 7.59 -3.87 4.49", "O 2.68 -4.82 5.12", "Si 7.28 -4.89 5.72", "O 5.79 -4.66 6.32", "O 8.38 -4.67 6.91", "Si 5.10 -3.73 7.48", "O 6.14 -2.60 7.97", "O 9.27 -6.25 8.90", "Si 3.51 -5.53 9.40", "O 5.82 -4.74 1.00 held", "H 5.52 -5.67 1.01 held", "O 3.86 -2.91 1.44 held", "H 2.95 -3.18 1.19 held", "O 6.96 -6.22 10.36", "H 6.00 -6.45 10.25", "O 7.81 -3.69 9.91", "H 7.33 -4.51 10.19", "Si 5.95 -8.59 2.10 held", "O 6.92 -7.45 2.70 held", "O 3.73 -0.06 3.29 held", "Si 2.46 -0.85 3.89 held", "O 6.63 0.90 4.48", "O 1.78 -0.01 5.12", "Si 6.32 -0.13 5.70", "O 4.84 0.08 6.34", "O 7.43 0.11 6.86", "Si 6.03 -8.56 7.52", "O 7.16 -7.53 8.07", "O 8.27 -1.40 8.89", "Si 2.47 -0.76 9.28", "O 4.90 0.03 1.00 held", "H 4.60 -0.89 1.01 held", "O 4.78 -7.69 1.44 held", "H 3.87 -7.96 1.19 held", "O 6.05 -1.71 10.47", "H 5.09 -1.73 10.26", "O 6.77 1.24 10.31", "Si 0.43 -2.22 2.10 held", "O 1.40 -1.08 2.70 held", "O 8.33 -1.65 3.29 held", "Si 7.06 -2.45 3.89 held", "O 2.91 -2.29 4.50", "O 6.36 -1.64 5.11", "Si 2.62 -3.32 5.73", "O 1.15 -3.14 6.41", "O 3.75 -3.07 6.88", "Si 0.43 -2.20 7.54", "O 1.50 -1.06 8.01", "O 4.72 -4.63 8.78", "Si 7.04 -2.38 9.34", "O 1.22 -3.15 1.00 held", "H 0.92 -4.08 1.01 held", "O 7.54 0.27 1.44 held", "H 6.63 0.01 1.19 held", "O 2.86 -4.70 10.65", "O 3.18 -2.05 9.97", "H 2.79 -2.93 10.18", "Si 1.35 -7.00 2.10 held", "O 2.32 -5.86 2.70 held", "O 9.25 -6.43 3.29 held", "Si 7.98 -7.23 3.89 held", "O 3.87 -7.06 4.50", "O 7.32 -6.40 5.13", "Si 3.59 -8.07 5.75", "O 2.16 -7.81 6.47", "O 4.74 -7.82 6.88", "Si 1.41 -6.91 7.62", "O 2.41 -5.77 8.22", "O 3.74 0.12 8.81", "Si 7.98 -7.11 9.41", "O 2.14 -7.93 1.00 held", "H 1.84 -8.86 1.01 held", "O 8.46 -4.51 1.44 held", "H 7.55 -4.77 1.19 held", "O 1.58 0.17 10.34", "H 0.61 0.09 10.23", "O 4.29 -6.87 9.93", "H 3.86 -7.74 10.14", "Si 6.79 0.96 11.98", "C 8.06 -0.36 12.35", "C 7.32 2.57 12.75", "C 5.07 0.51 12.64", "C 4.81 1.06 14.06", "C 3.57 0.41 14.68", "F 3.83 -0.91 14.97", "F 2.52 0.43 13.77", "C 3.04 1.04 16.01", "F 3.13 2.41 15.94", "F 3.84 0.62 17.04", "C 1.55 0.68 16.33", "F 0.75 1.50 15.58", "F 1.31 -0.62 15.96", "C 1.14 0.84 17.83", "F 1.71 1.97 18.33", "F 1.62 -0.24 18.53", "C -0.42 0.93 18.03", "F -0.82 2.20 17.71", "F -1.03 0.05 17.17", "C -0.90 0.60 19.49", "F -0.05 1.20 20.37", "F -0.85 -0.75 19.67", "C -2.36 1.10 19.78", "F -2.33 2.44 20.03", "F -3.15 0.86 18.70", "C -3.04 0.40 21.01", "F -4.19 1.06 21.29", "F -2.23 0.45 22.09", "F -3.34 -0.88 20.73", "H 8.64 -0.61 11.45", "H 7.56 -1.28 12.70", "H 8.76 -0.01 13.13", "H 6.58 3.35 12.53", "H 8.30 2.88 12.35", "H 7.42 2.49 13.84", "H 4.98 -0.59 12.64", "H 4.29 0.89 11.96", "H 4.67 2.15 14.05", "H 5.64 0.85 14.76", "Si 3.01 -4.68 12.34", "C 4.29 -5.90 12.91", "C 3.55 -2.99 12.88", "C 1.30 -5.10 12.98", "C 0.97 -4.63 14.40", "C -0.39 -5.15 14.82", "F -0.34 -6.53 14.99", "F -1.34 -4.93 13.83", "C -0.96 -4.51 16.13", "F -1.28 -3.21 15.84", "F 0.03 -4.50 17.08", "C -2.19 -5.24 16.75", "F -3.14 -5.40 15.76", "F -1.77 -6.48 17.15", "C -2.89 -4.56 17.98", "F -3.08 -3.24 17.74", "F -2.07 -4.70 19.06", "C -4.29 -5.22 18.29", "F -5.21 -4.69 17.42", "F -4.21 -6.56 18.08", "C -4.80 -4.99 19.75", "F -4.64 -3.67 20.07", "F -4.04 -5.74 20.60", "C -6.30 -5.37 19.96", "F -7.09 -4.43 19.38", "F -6.54 -6.58 19.37", "C -6.75 -5.49 21.46", "F -8.09 -5.62 21.50", "F -6.40 -4.38 22.14", "F -6.19 -6.57 22.05", "H 5.29 -5.65 12.52", "H 4.06 -6.94 12.65", "H 4.35 -5.84 14.01", "H 2.87 -2.18 12.59", "H 4.56 -2.76 12.49", "H 3.62 -2.99 13.97", "H 1.20 -6.19 12.93", "H 0.57 -4.70 12.26", "H 0.95 -3.53 14.47", "H 1.69 -4.99 15.15"]}, "run_times": ["rev-vdW-DF2 relaxation of a molecule in VASP, with the learned potential PET-MAD-S choosing the steps, 4 runs (49 atoms): 867 to 4,683 s each on 32 vCPUs (AMD EPYC).", "single points of a molecule in VASP, in rev-vdW-DF2, optB88-vdW, BEEF-vdW (49 atoms): 1,238 s on 32 vCPUs (AMD EPYC).", "single points of a molecule in VASP, in r²SCAN+rVV10 (49 atoms): 1,118 s on 32 vCPUs (AMD EPYC).", "rev-vdW-DF2 relaxation of a molecule in VASP, with the learned potential PET-MAD-S choosing the steps (10 atoms): 458 s on 8 vCPUs (AMD EPYC).", "single points of a molecule in VASP, in rev-vdW-DF2, optB88-vdW, BEEF-vdW (10 atoms): 708 s on 8 vCPUs (AMD EPYC).", "single points of a molecule in VASP, in r²SCAN+rVV10 (10 atoms): 599 s on 8 vCPUs (AMD EPYC).", "search over packings with the learned potential PET-MAD-S and D3, 3 runs (141 to 183 atoms): 1,056 to 1,282 s each on 32 vCPUs (AMD EPYC).", "rev-vdW-DF2 relaxation in VASP, with the learned potential PET-MAD-S choosing the steps, 16 runs (63 to 183 atoms): 819 to 2,913 s each on 32 vCPUs (AMD EPYC, Intel Xeon).", "single points in VASP, in rev-vdW-DF2, optB88-vdW, BEEF-vdW, 6 runs (63 to 183 atoms): 697 to 1,973 s each on 32 vCPUs (AMD EPYC).", "single points in VASP, in r²SCAN+rVV10, 6 runs (63 to 183 atoms): 601 to 2,626 s each on 32 vCPUs (AMD EPYC).", "single points in VASP, in rev-vdW-DF2, with spin, 3 runs (141 to 183 atoms): 843 to 1,246 s each on 32 vCPUs (AMD EPYC)."]}